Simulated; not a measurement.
{"material": "Pnma LaLuO₃(100) on Fd-3m MgAl₂O₄(110)", "family": "junctions of semiconductors and insulators", "design": {"substrate": "MgAl2O4", "film": "LaLuO3", "fit": 1}, "method": "One abrupt interface between two stoichiometric slabs in vacuum, at 0 K, with the film strained to the substrate. Indices are on the axes of each space group's standard setting. Each crystal was relaxed beforehand in r²SCAN+rVV10 in VASP. The learned potential PET-MAD ranked its faces and endings, and with D3 chose the arrangement, and but for magnetic metals and some other magnets set the film's thinning and inner displacements and each slab's far face, which DFT holds as they are. r²SCAN+rVV10 in our DFT code (PAW, 480 eV, dipole correction) relaxed up to 6 Å on each side of the interface, and the same atoms of each slab alone, for up to three pairs of endings. The values are those of the pair with the highest work of separation less the cost of its two cuts, which is the potential's less what the bare slabs gain in DFT. Band edges are those of the unstrained bulk crystals in HSE06, plus any spin–orbit shift from r²SCAN in VASP, lined up by the atoms' potentials in each slab's middle, and followed to the interface along any field there.", "check_against_measurements": {"summary": "The valence offsets were compared with published measurements on 103 pairs, whatever face was measured, and the conduction offsets on 40, many of them derived from measured gaps. They were 0.91 and 0.93 eV off (root mean square). Half of the valence offsets were within 0.38 eV, but 19 missed by over 1 eV, and the worst by 3.9 eV. Sorted afterwards, those with a face that is said to be made neutral by a partly filled plane, or with a warning of a field, did no better than predicting no change, and those with a gap of over 6 eV were about 1.2 eV off. The work and the dipole are unchecked. About a fifth of the library was added after this comparison: most of its magnets, ordered alloys and semimetals, every crystal of over 24 atoms, and those with Pr, Nd or a noble gas.", "properties": {"valence offset": {"bar": "missed, with a mean error in a change of 0.92 eV, against a bar of 0.35 and 1.76 for predicting no change", "least_change_taken_as_resolved": "0.95 eV"}, "conduction offset": {"bar": "missed, with a mean error in a change of 0.70 eV, against a bar of 0.35 and 1.42 for predicting no change", "least_change_taken_as_resolved": "0.95 eV"}}}, "known_limit": "Where our DFT code holds a lanthanide's 4f shell in the core, it uses pslibrary's PAW files with an added f projector. That projector was set by agreement with VASP, so a repeat in VASP isn't wholly independent. Our DFT code often warns that a k-mesh, which is shifted off Γ, lacks the crystal's symmetry. For 107 bulk crystals with that warning, the HSE06 gaps were within 0.1 eV of VASP's. Its effect on the slabs is untested.", "warnings": ["The 4f electrons of Lu are held in the core, as for a trivalent atom, by pslibrary's PAW files with an added f projector that was set by agreement with VASP.", "Nothing tests how far the two crystals would react in time, or whether this interface could be grown. Other faces, endings or oxygen contents can give very different values."], "caution": "Some of these results are doubtful; see the notes after them.", "substrate": {"formula": "MgAl2O4", "space_group": "Fd-3m", "lattice_lengths_A": [8.062, 8.062, 8.062], "face": "(110)", "cells_in_the_ending": 1, "outer_planes_before_relaxing": "AlO, O at 0.3 Å, Mg₂Al₂O₄ at 1.6 Å, Al₂O₂ at 2.9 Å (the cut goes through a plane of Al₂O₂, and leaves it partly filled, with AlO)", "on_the_relaxed_bare_face": "each element's outermost atom lies at a depth of 0.0 Å for O, 0.3 Å for Al and 1.2 Å for Mg", "hse06_gap_eV": 7.27, "r2scan_rvv10_gap_without_spin_orbit_coupling_eV": 6.22, "spin_orbit_coupling_included": false, "bare_ionisation_energy_eV": 8.0, "bare_electron_affinity_eV": 0.73}, "film": {"formula": "LaLuO3", "space_group": "Pnma", "lattice_lengths_A": [5.956, 8.295, 5.778], "face": "(100)", "cells_in_the_ending": 1, "outer_planes_before_relaxing": "O₂, LaLu₂O at 1.0 Å, LaO at 1.5 Å, O₂ at 2.3 Å", "on_the_relaxed_bare_face": "each element's outermost atom lies at a depth of 0.0 Å for O, 0.6 Å for La and 0.9 Å for Lu", "note": "The lattice lengths are the unstrained crystal's, and the bare levels the strained film's.", "hse06_gap_eV": 6.56, "r2scan_rvv10_gap_without_spin_orbit_coupling_eV": 5.11, "spin_orbit_coupling_included": true, "bare_ionisation_energy_eV": 6.69, "bare_electron_affinity_eV": 0.14}, "fit": "1 cell of LaLuO₃(100) on 1 of MgAl₂O₄(110), with [001] along [1-10], in 46.0 Å² and 168 atoms; the film is strained by −1.3% and −2.8% in the plane and +1.7% along its normal", "values": {"valence_offset_eV": 0.53, "conduction_offset_eV": -0.18, "work_of_separation_J_per_m2": 2.84, "shortest_distance_across_A": 1.8, "interface_dipole_eV": -0.77, "alignment": "straddling (type I), with the lower conduction edge in LaLuO₃ and the higher valence edge in LaLuO₃"}, "standard_errors": {}, "definitions": {"valence_offset_eV": "The film's valence edge less the substrate's.", "conduction_offset_eV": "The film's conduction edge less the substrate's.", "work_of_separation_J_per_m2": "The energy to part the interface into two relaxed slabs, with the film still strained.", "shortest_distance_across_A": "The shortest distance between an atom of the substrate and one of the film.", "interface_dipole_eV": "How far joining raises the film's levels against the substrate's, from where a common vacuum level puts them."}, "search": ["the learned potential PET-MAD, with D3's dispersion, relaxed 32 placings, and has a work of separation of 2.85 J/m² for this one", "MgAl₂O₄ ends, before relaxing and in one cell of its face, in AlO, O at 0.3 Å, Mg₂Al₂O₄ at 1.6 Å, Al₂O₂ at 2.9 Å (the cut goes through a plane of Al₂O₂, and leaves it partly filled, with AlO)", "LaLuO₃ ends, before relaxing and in one cell of its face, in O₂, LaLu₂O at 1.0 Å, LaO at 1.5 Å, O₂ at 2.3 Å"], "other_endings": [], "bonding": "shortest distance across 1.80 Å (O–Al, the film's atom first); contacts within 1.17 times their covalent radii and 0.7 Å of both atoms' shortest: O–Al 4.4 per nm² at 1.80–1.96 Å, O–Mg 2.2 per nm² at 1.99 Å, Lu–O 4.4 per nm² at 2.12–2.13 Å, La–O 6.5 per nm² at 2.49–3.15 Å", "structure": {"cell_A": [[5.7, 0.0, 0.0], [0.0, 8.062, 0.0], [0.0, 0.0, 53.76]], "symbols": "O Al O Mg Mg Al Al O O O O O O Al Al O O Mg Mg Al Al O O O O O O Al Al O O Mg Mg Al Al O O O O O O Al Al O O Mg Mg Al Al O O O O O O Al Al O O Mg Mg Al Al O O O O O O Al Al O O Mg Mg Al Al O O O O O O Al Al O O Mg Mg Al Al O O O O O Al O O O La O Lu Lu O La O O O O La O Lu Lu O La O O O O La O Lu Lu O La O O O O La O Lu Lu O La O O O O La O Lu Lu O La O O O O La O Lu Lu O La O O O O La O Lu Lu O La O O", "substrate_atoms": 98, "positions_from_the_learned_potential_A": [[3.7, 4.55, 6.56], [3.01, 3.0, 6.9], [2.93, 1.2, 6.77], [2.95, 5.98, 7.76], [5.48, 4.13, 7.82], [1.57, 0.89, 8.04], [4.17, 0.88, 8.18], [4.21, 2.74, 8.23], [4.38, 7.2, 8.08], [1.48, 2.97, 7.83], [1.4, 7.17, 7.97], [2.78, 1.15, 9.39], [0.07, 0.91, 9.1], [0.06, 6.99, 9.26], [2.87, 3.04, 9.53], [2.86, 4.9, 9.51], [0.0, 5.12, 9.48], [0.01, 1.99, 10.77], [2.85, 7.97, 10.87], [4.29, 5.06, 10.81], [1.42, 5.05, 10.79], [1.26, 6.92, 10.8], [1.56, 3.14, 10.83], [4.46, 6.94, 10.82], [4.14, 3.13, 10.88], [5.7, 5.15, 12.08], [2.85, 4.93, 12.08], [2.85, 3.02, 12.23], [5.7, 7.05, 12.23], [0.0, 0.9, 12.39], [2.85, 1.12, 12.39], [2.85, 6.05, 13.66], [5.7, 4.03, 13.66], [1.43, 1.01, 13.66], [4.28, 1.01, 13.66], [4.12, 2.91, 13.66], [4.43, 7.16, 13.66], [1.58, 2.91, 13.66], [1.27, 7.16, 13.66], [2.85, 1.12, 14.93], [5.7, 0.9, 14.93], [0.0, 7.05, 15.08], [2.85, 3.02, 15.08], [2.85, 4.93, 15.24], [5.7, 5.15, 15.24], [5.7, 2.02, 16.51], [2.85, 0.0, 16.51], [4.28, 5.04, 16.51], [1.43, 5.04, 16.51], [1.27, 6.95, 16.51], [1.58, 3.13, 16.51], [4.43, 6.95, 16.51], [4.12, 3.13, 16.51], [0.0, 5.15, 17.78], [2.85, 4.93, 17.78], [2.85, 3.02, 17.93], [0.0, 7.05, 17.93], [5.7, 0.9, 18.09], [2.85, 1.12, 18.09], [2.85, 6.05, 19.36], [0.0, 4.03, 19.36], [1.43, 1.01, 19.36], [4.28, 1.01, 19.36], [4.12, 2.91, 19.36], [4.43, 7.16, 19.36], [1.58, 2.91, 19.36], [1.27, 7.16, 19.36], [2.85, 1.12, 20.63], [0.0, 0.9, 20.63], [0.0, 7.05, 20.78], [2.85, 3.02, 20.78], [2.85, 4.93, 20.94], [0.0, 5.15, 20.94], [5.7, 2.0, 22.23], [2.86, 8.04, 22.18], [4.28, 5.04, 22.2], [1.42, 5.04, 22.21], [1.26, 6.94, 22.23], [1.57, 3.12, 22.18], [4.44, 6.93, 22.22], [4.14, 3.13, 22.18], [5.7, 5.13, 23.53], [2.85, 4.9, 23.44], [2.86, 3.0, 23.54], [5.68, 7.03, 23.72], [5.68, 0.93, 23.86], [2.87, 1.14, 23.72], [2.87, 6.11, 24.92], [5.67, 4.09, 25.19], [1.47, 0.99, 24.93], [4.29, 0.96, 25.14], [4.1, 2.93, 25.01], [4.41, 7.18, 25.06], [1.49, 2.88, 24.99], [1.31, 7.23, 25.03], [2.73, 1.07, 26.24], [2.79, 3.17, 26.19], [2.51, 4.95, 26.4], [1.57, 5.08, 47.2], [1.57, 0.77, 47.2], [0.83, 2.93, 46.59], [4.27, 6.96, 46.71], [3.49, 0.81, 46.27], [3.49, 5.04, 46.27], [3.11, 2.92, 46.14], [0.75, 6.96, 46.12], [5.3, 4.43, 45.1], [5.3, 1.42, 45.1], [2.58, 5.39, 44.43], [2.58, 0.46, 44.42], [3.74, 2.92, 43.66], [0.07, 6.96, 43.63], [0.75, 0.9, 43.31], [0.75, 4.94, 43.31], [1.46, 2.92, 43.02], [3.54, 6.96, 42.91], [4.73, 4.44, 42.08], [4.73, 1.41, 42.08], [1.88, 5.44, 41.45], [1.88, 0.41, 41.45], [0.69, 2.92, 40.58], [4.31, 6.96, 40.55], [3.62, 0.91, 40.25], [3.62, 4.94, 40.25], [2.93, 2.92, 39.95], [0.85, 6.95, 39.92], [5.36, 4.44, 39.05], [5.36, 1.41, 39.05], [2.51, 5.44, 38.42], [2.51, 0.41, 38.42], [3.7, 2.92, 37.55], [0.08, 6.95, 37.53], [0.77, 0.91, 37.22], [0.77, 4.94, 37.22], [1.46, 2.92, 36.92], [3.54, 6.95, 36.89], [4.73, 4.44, 36.02], [4.73, 1.41, 36.02], [1.88, 5.44, 35.39], [1.88, 0.41, 35.39], [0.69, 2.92, 34.52], [4.31, 6.96, 34.5], [3.62, 0.91, 34.19], [3.62, 4.94, 34.19], [2.93, 2.92, 33.89], [0.85, 6.95, 33.86], [5.36, 4.44, 32.99], [5.36, 1.41, 32.99], [2.51, 5.43, 32.37], [2.52, 0.45, 32.34], [3.68, 2.93, 31.53], [0.05, 6.96, 31.52], [0.76, 0.88, 31.11], [0.77, 4.96, 31.13], [1.44, 2.93, 30.8], [3.51, 6.95, 30.85], [4.7, 4.42, 30.02], [4.7, 1.44, 29.96], [1.86, 5.56, 29.35], [1.78, 0.44, 29.2], [0.57, 2.87, 28.5], [4.35, 6.99, 28.5], [3.62, 0.88, 28.17], [3.62, 5.02, 28.24], [2.94, 2.96, 27.98], [0.72, 6.87, 27.42], [5.46, 4.6, 27.1], [5.43, 1.13, 26.72]], "relaxed_positions_A": [[3.7, 4.55, 6.56], [3.01, 3.0, 6.9], [2.93, 1.2, 6.77], [2.95, 5.98, 7.76], [5.48, 4.13, 7.82], [1.57, 0.89, 8.04], [4.17, 0.88, 8.18], [4.21, 2.74, 8.23], [4.38, 7.2, 8.08], [1.48, 2.97, 7.83], [1.4, 7.17, 7.97], [2.78, 1.15, 9.39], [0.07, 0.91, 9.1], [0.06, 6.99, 9.26], [2.87, 3.04, 9.53], [2.86, 4.9, 9.51], [0.0, 5.12, 9.48], [0.01, 1.99, 10.77], [2.85, 7.97, 10.87], [4.29, 5.06, 10.81], [1.42, 5.05, 10.79], [1.26, 6.92, 10.8], [1.56, 3.14, 10.83], [4.46, 6.94, 10.82], [4.14, 3.13, 10.88], [5.7, 5.15, 12.08], [2.85, 4.93, 12.08], [2.85, 3.02, 12.23], [5.7, 7.05, 12.23], [0.0, 0.9, 12.39], [2.85, 1.12, 12.39], [2.85, 6.05, 13.66], [5.7, 4.03, 13.66], [1.43, 1.01, 13.66], [4.28, 1.01, 13.66], [4.12, 2.91, 13.66], [4.43, 7.16, 13.66], [1.58, 2.91, 13.66], [1.27, 7.16, 13.66], [2.85, 1.12, 14.93], [5.7, 0.9, 14.93], [0.0, 7.05, 15.08], [2.85, 3.02, 15.08], [2.85, 4.93, 15.24], [5.7, 5.15, 15.24], [5.7, 2.02, 16.51], [2.85, 0.0, 16.51], [4.28, 5.04, 16.51], [1.43, 5.04, 16.51], [1.27, 6.95, 16.51], [1.58, 3.13, 16.51], [4.43, 6.95, 16.51], [4.12, 3.13, 16.51], [0.0, 5.15, 17.78], [2.85, 4.93, 17.78], [2.85, 3.02, 17.93], [0.0, 7.05, 17.93], [5.7, 0.9, 18.09], [2.85, 1.12, 18.09], [2.85, 6.05, 19.36], [0.0, 4.03, 19.36], [1.43, 1.01, 19.36], [4.28, 1.01, 19.36], [4.12, 2.91, 19.36], [4.43, 7.16, 19.36], [1.58, 2.91, 19.36], [1.27, 7.16, 19.36], [2.85, 1.12, 20.63], [0.0, 0.9, 20.63], [0.0, 7.05, 20.78], [2.85, 3.02, 20.78], [2.85, 4.93, 20.94], [0.0, 5.15, 20.94], [5.7, 1.99, 22.24], [2.85, 8.04, 22.19], [4.28, 5.04, 22.2], [1.41, 5.04, 22.21], [1.26, 6.94, 22.23], [1.57, 3.12, 22.19], [4.43, 6.94, 22.22], [4.13, 3.13, 22.18], [5.7, 5.13, 23.53], [2.85, 4.9, 23.45], [2.86, 3.0, 23.55], [5.67, 7.04, 23.72], [5.68, 0.93, 23.88], [2.86, 1.14, 23.74], [2.87, 6.11, 24.94], [5.67, 4.1, 25.21], [1.46, 0.98, 24.96], [4.29, 0.95, 25.15], [4.1, 2.93, 25.02], [4.41, 7.19, 25.05], [1.49, 2.88, 25.02], [1.3, 7.22, 25.05], [2.73, 1.05, 26.26], [2.8, 3.18, 26.21], [2.53, 4.96, 26.43], [1.57, 5.08, 47.2], [1.56, 0.77, 47.2], [0.82, 2.93, 46.59], [4.27, 6.96, 46.72], [3.48, 0.81, 46.27], [3.48, 5.04, 46.27], [3.1, 2.92, 46.15], [0.75, 6.96, 46.12], [5.29, 4.43, 45.11], [5.29, 1.42, 45.11], [2.57, 5.39, 44.43], [2.57, 0.46, 44.43], [3.74, 2.92, 43.67], [0.07, 6.96, 43.63], [0.75, 0.9, 43.31], [0.75, 4.95, 43.31], [1.45, 2.93, 43.03], [3.54, 6.96, 42.92], [4.72, 4.44, 42.08], [4.72, 1.41, 42.09], [1.87, 5.44, 41.46], [1.87, 0.41, 41.46], [0.68, 2.92, 40.59], [4.3, 6.96, 40.56], [3.61, 0.91, 40.26], [3.61, 4.94, 40.26], [2.93, 2.92, 39.95], [0.85, 6.96, 39.93], [5.36, 4.44, 39.06], [5.36, 1.41, 39.06], [2.51, 5.44, 38.43], [2.51, 0.41, 38.43], [3.7, 2.92, 37.56], [0.08, 6.96, 37.53], [0.76, 0.91, 37.23], [0.76, 4.94, 37.23], [1.45, 2.92, 36.92], [3.53, 6.96, 36.9], [4.72, 4.44, 36.03], [4.72, 1.41, 36.03], [1.87, 5.44, 35.4], [1.87, 0.41, 35.4], [0.68, 2.92, 34.53], [4.3, 6.96, 34.5], [3.61, 0.91, 34.2], [3.61, 4.94, 34.2], [2.93, 2.92, 33.89], [0.85, 6.96, 33.87], [5.36, 4.44, 33.0], [5.36, 1.41, 33.0], [2.5, 5.42, 32.37], [2.51, 0.45, 32.35], [3.69, 2.92, 31.53], [0.06, 6.96, 31.51], [0.77, 0.89, 31.12], [0.77, 4.96, 31.14], [1.43, 2.92, 30.82], [3.52, 6.96, 30.86], [4.71, 4.42, 30.03], [4.73, 1.44, 29.95], [1.87, 5.52, 29.36], [1.81, 0.43, 29.23], [0.59, 2.88, 28.51], [4.34, 6.98, 28.49], [3.63, 0.88, 28.18], [3.63, 5.01, 28.26], [2.97, 2.95, 27.98], [0.74, 6.87, 27.45], [5.46, 4.61, 27.12], [5.43, 1.13, 26.74]], "largest_force_eV_per_A": 0.065}, "notes_on_the_results": {"warnings": ["MgAl₂O₄'s bare levels, and so the dipole, are those of its partly filled plane, and may be far from a real surface's. So may the line-up, where the crystals hardly bond."]}, "run_times": ["structure search with the learned potential PET-MAD and D3 (168 atoms): 752 s on 16 vCPUs (AMD EPYC).", "r²SCAN+rVV10 potentials and edges of a bulk crystal in our DFT code (14 atoms): 4 s on 16 vCPUs (AMD EPYC).", "HSE06 band edges of a bulk crystal in our DFT code (14 atoms): 11 s on 16 vCPUs (Intel Xeon).", "r²SCAN+rVV10 potentials and edges of a bulk crystal in our DFT code (20 atoms): 13 s on 16 vCPUs (AMD EPYC).", "HSE06 band edges of a bulk crystal in our DFT code (20 atoms): 108 s on 60 vCPUs (AMD EPYC).", "r²SCAN+rVV10 relaxation of a slab in our DFT code, 2 runs (70 to 168 atoms): 289 to 1,549 s each on 16 vCPUs (AMD EPYC, Intel Xeon).", "r²SCAN+rVV10 single point of a slab in our DFT code, 2 runs (70 to 168 atoms): 134 to 613 s each on 16 vCPUs (AMD EPYC).", "r²SCAN+rVV10 relaxation of a slab in our DFT code (98 atoms): 57 s on 16 vCPUs (AMD EPYC).", "r²SCAN+rVV10 single point of a slab in our DFT code (98 atoms): 105 s on 16 vCPUs (Intel Xeon)."]}